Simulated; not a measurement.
{"series": "Core-level shifts of C in germanium", "what_changes": "its site, its partner and the charge", "about": "These values are gathered from the members' own records, and the series may have further members that aren't given here. A pair of members is compared in the methods that have both. The methods disagree on it if two put it in opposite orders, each by more than any stated margin, and it's otherwise too close to tell if one is within that margin. Signs are counted likewise. A percentage is null where the mean size is within the margin. Agreement between methods doesn't show that they're right.", "quantities": [{"quantity": "its C 1s shift, against the line of C_Ge(0) in the same crystal, in eV", "methods_and_checks": ["Each is a ΔSCF shift in VASP, with a whole core hole, on r²SCAN's structure in a cell of 216 sites, and is positive for a higher binding energy. A small v is a vacancy. This method missed its lab check: r²SCAN's shifts of hosts' atoms were a mean 56% off those measured for the same bonds at surfaces, at interfaces and in films, mostly too large at charged defects and too small at neutral ones, and its shifts of guests were 89% off. That of Si–H in silicon had the wrong sign, and no metal's line was checked. With one k-point, atoms that should be alike beside a deep defect in silicon can differ in their places and shifts, and the most shifted of them is the one given. This host's narrow gap probably gives it the same error."], "members": [{"member": "Al_Ge–C_Ge(-1)", "note": "The C has 1 Al at 2.06 Å and 3 Ge at 2.08 Å. With the hole in the reference the lowest empty level lies only 0.19 eV in PBEsol above the highest filled one, at this k-point, and the far atoms feel only part of the charge that they do of a hole in the perfect crystal (74% in PBEsol). So some charge may have fallen towards that hole, or another final state may lie close by, and this shift is less sure.", "r²SCAN": -0.7, "HSE06": -0.71, "PBEsol": -0.64}, {"member": "As_Ge–C_Ge(-1)", "note": "The C has 3 Ge at 1.95 to 1.96 Å. With the hole the far atoms feel only part of the charge that they do of a hole in the perfect crystal (71% in HSE06 and 69% in PBEsol). So some charge may have fallen towards that hole, or another final state may lie close by, and this shift is less sure. With the hole in the reference the lowest empty level lies only 0.19 eV in PBEsol above the highest filled one, at this k-point, and the far atoms feel only part of the charge that they do of a hole in the perfect crystal (74% in PBEsol). So some charge may have fallen towards that hole, or another final state may lie close by, and this shift is less sure.", "r²SCAN": -1.86, "HSE06": -1.98, "PBEsol": -1.6}, {"member": "Bi_Ge–C_Ge(+1)", "note": "The C has 3 Ge at 2.08 Å and 1 Bi at 2.39 Å. With the hole the lowest empty level lies only 0.06 eV in r²SCAN above the highest filled one, at this k-point, and the far atoms feel only part of the charge that they do of a hole in the perfect crystal (74% in r²SCAN). So some charge may have fallen towards that hole, or another final state may lie close by, and this shift is less sure.", "r²SCAN": 0.19, "HSE06": 0.23}, {"member": "Bi_Ge–C_Ge(-1)", "note": "The C has 3 Ge at 1.98 to 2.00 Å. With the hole the far atoms feel only part of the charge that they do of a hole in the perfect crystal (69% in r²SCAN and 46% in PBEsol). So some charge may have fallen towards that hole, or another final state may lie close by, and this shift is less sure. With the hole in the reference the lowest empty level lies only 0.19 eV in PBEsol above the highest filled one, at this k-point, and the far atoms feel only part of the charge that they do of a hole in the perfect crystal (74% in PBEsol). So some charge may have fallen towards that hole, or another final state may lie close by, and this shift is less sure.", "r²SCAN": -1.61, "HSE06": -1.72, "PBEsol": -1.34}, {"member": "C_Ge–F_i(+1)", "note": "The C has 4 Ge at 2.03 to 2.11 Å. With the hole in the reference the lowest empty level lies only 0.19 eV in PBEsol above the highest filled one, at this k-point, and the far atoms feel only part of the charge that they do of a hole in the perfect crystal (74% in PBEsol). So some charge may have fallen towards that hole, or another final state may lie close by, and this shift is less sure.", "r²SCAN": 0.15, "HSE06": 0.15, "PBEsol": 0.14}, {"member": "C_Ge–F_i(-1)", "note": "The C has 4 Ge at 2.08 to 2.13 Å and 1 F at 2.67 Å. With the hole in the reference the lowest empty level lies only 0.19 eV in PBEsol above the highest filled one, at this k-point, and the far atoms feel only part of the charge that they do of a hole in the perfect crystal (74% in PBEsol). So some charge may have fallen towards that hole, or another final state may lie close by, and this shift is less sure.", "r²SCAN": -0.42, "HSE06": -0.42, "PBEsol": -0.38}, {"member": "C_Ge–Ga_Ge(-1)", "note": "The C has 3 Ge at 2.07 to 2.08 Å and 1 Ga at 2.09 Å. With the hole in the reference the lowest empty level lies only 0.19 eV in PBEsol above the highest filled one, at this k-point, and the far atoms feel only part of the charge that they do of a hole in the perfect crystal (74% in PBEsol). So some charge may have fallen towards that hole, or another final state may lie close by, and this shift is less sure.", "r²SCAN": -0.56, "HSE06": -0.58, "PBEsol": -0.5}, {"member": "C_Ge–H_i(-1)", "note": "The C has 1 H at 1.10 Å and 3 Ge at 2.05 Å. With the hole in the reference the lowest empty level lies only 0.19 eV in PBEsol above the highest filled one, at this k-point, and the far atoms feel only part of the charge that they do of a hole in the perfect crystal (74% in PBEsol). So some charge may have fallen towards that hole, or another final state may lie close by, and this shift is less sure.", "r²SCAN": -0.73, "HSE06": -0.77, "PBEsol": -0.72}, {"member": "C_Ge–In_Ge(-1)", "note": "The C has 3 Ge at 2.05 to 2.06 Å and 1 In at 2.27 Å. With the hole in the reference the lowest empty level lies only 0.19 eV in PBEsol above the highest filled one, at this k-point, and the far atoms feel only part of the charge that they do of a hole in the perfect crystal (74% in PBEsol). So some charge may have fallen towards that hole, or another final state may lie close by, and this shift is less sure.", "r²SCAN": -0.74, "HSE06": -0.76, "PBEsol": -0.65}, {"member": "C_Ge–N_Ge(-1)", "note": "The C has 3 Ge at 1.94 Å. With the hole the lowest empty level lies only 0.19 eV in PBEsol above the highest filled one, at this k-point. So some charge may have fallen towards that hole, or another final state may lie close by, and this shift is less sure. With the hole in the reference the lowest empty level lies only 0.19 eV in PBEsol above the highest filled one, at this k-point, and the far atoms feel only part of the charge that they do of a hole in the perfect crystal (74% in PBEsol). So some charge may have fallen towards that hole, or another final state may lie close by, and this shift is less sure.", "r²SCAN": -1.81, "HSE06": -1.93, "PBEsol": -1.61}, {"member": "C_Ge–N_Ge(-3)", "note": "The C has 1 N at 1.24 Å and 2 Ge at 2.05 to 2.10 Å. With the hole the lowest empty level lies only 0.13 eV in r²SCAN above the highest filled one, at this k-point. So some charge may have fallen towards that hole, or another final state may lie close by, and this shift is less sure.", "r²SCAN": 0.19, "HSE06": 0.18}, {"member": "C_Ge–O_i(0)", "note": "The C has 4 Ge at 2.05 to 2.11 Å. With the hole in the reference the lowest empty level lies only 0.19 eV in PBEsol above the highest filled one, at this k-point, and the far atoms feel only part of the charge that they do of a hole in the perfect crystal (74% in PBEsol). So some charge may have fallen towards that hole, or another final state may lie close by, and this shift is less sure.", "r²SCAN": -0.22, "HSE06": -0.23, "PBEsol": -0.2}, {"member": "C_Ge–P_Ge(-1)", "note": "The C has 3 Ge at 1.94 to 1.95 Å. With the hole the far atoms feel only part of the charge that they do of a hole in the perfect crystal (69% in PBEsol). So some charge may have fallen towards that hole, or another final state may lie close by, and this shift is less sure. With the hole in the reference the lowest empty level lies only 0.19 eV in PBEsol above the highest filled one, at this k-point, and the far atoms feel only part of the charge that they do of a hole in the perfect crystal (74% in PBEsol). So some charge may have fallen towards that hole, or another final state may lie close by, and this shift is less sure.", "r²SCAN": -1.91, "HSE06": -2.03, "PBEsol": -1.66}, {"member": "C_Ge–S_Ge(0)", "note": "The C has 3 Ge at 1.94 Å.", "r²SCAN": -1.68, "HSE06": -1.81}, {"member": "C_Ge–Sb_Ge(+1)", "note": "The C has 3 Ge at 2.10 Å and 1 Sb at 2.27 Å. With the hole the lowest empty level lies only 0.09 eV in PBEsol above the highest filled one, at this k-point, and the far atoms feel only part of the charge that they do of a hole in the perfect crystal (58% in PBEsol). So some charge may have fallen towards that hole, or another final state may lie close by, and this shift is less sure. With the hole in the reference the lowest empty level lies only 0.19 eV in PBEsol above the highest filled one, at this k-point, and the far atoms feel only part of the charge that they do of a hole in the perfect crystal (74% in PBEsol). So some charge may have fallen towards that hole, or another final state may lie close by, and this shift is less sure.", "r²SCAN": 0.35, "HSE06": 0.38, "PBEsol": 0.32}, {"member": "C_Ge–Si_Ge(0)", "note": "The C has 1 Si at 1.98 Å and 3 Ge at 2.12 Å.", "r²SCAN": -0.01, "HSE06": -0.01}, {"member": "C_Ge–Sn_Ge(0)", "note": "The C has 3 Ge at 2.08 Å and 1 Sn at 2.27 Å. With the hole in the reference the lowest empty level lies only 0.19 eV in PBEsol above the highest filled one, at this k-point, and the far atoms feel only part of the charge that they do of a hole in the perfect crystal (74% in PBEsol). So some charge may have fallen towards that hole, or another final state may lie close by, and this shift is less sure.", "r²SCAN": -0.2, "HSE06": -0.19, "PBEsol": -0.16}, {"member": "C_i(0)", "note": "The C has 3 Ge at 1.85 to 1.92 Å. In the search for starts, another spin was too close to this closed shell to tell which is lower. With the hole in the reference the lowest empty level lies only 0.19 eV in PBEsol above the highest filled one, at this k-point, and the far atoms feel only part of the charge that they do of a hole in the perfect crystal (74% in PBEsol). So some charge may have fallen towards that hole, or another final state may lie close by, and this shift is less sure.", "r²SCAN": -2.13, "HSE06": -2.21, "PBEsol": -1.92}], "agreement": {"margin": 0.1, "all methods": {"on_each_member's_sign": {"agree": 17, "disagree": 0, "too_close_to_tell": 1}, "on_each_pair's_order": {"agree": 142, "disagree": 0, "too_close_to_tell": 11}}, "HSE06 against r²SCAN": {"on_each_member's_sign": {"agree": 17, "disagree": 0, "too_close_to_tell": 1}, "on_each_pair's_order": {"agree": 142, "disagree": 0, "too_close_to_tell": 11}, "mean_difference": -0.0394, "mean_absolute_difference_as_percent_of_the_mean_size": 5.6, "mean_absolute_difference_in_changes_between_members_as_percent_of_their_mean_size": 6.6}, "PBEsol against r²SCAN": {"on_each_member's_sign": {"agree": 14, "disagree": 0}, "on_each_pair's_order": {"agree": 84, "disagree": 0, "too_close_to_tell": 7}, "mean_difference": 0.105, "mean_absolute_difference_as_percent_of_the_mean_size": 11.6, "mean_absolute_difference_in_changes_between_members_as_percent_of_their_mean_size": 12.9}}}]}